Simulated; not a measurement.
{"property": "segregation of a dopant, solute or vacancy to a planar fault", "host": "Ag", "host_structure": "fcc", "fault": "top of the slip by 1/6[1 1 -2] on (1 1 1)", "guest": "Nb on a site of Ag", "series": ["Guests on sites of Ag at the top of the slip by 1/6[1 1 -2] on (1 1 1) in fcc Ag"], "definition": "A segregation energy is that of the cell with the guest at a site, less that with it at the reference, 10.7 Å from the fault's middle. A negative one means that the fault binds the guest. The crystal has slipped by 0.52 of the vector, where its energy is highest, so a negative one lowers the barrier to slip.", "method": "r²SCAN, with plane waves and PAW, in a fixed periodic cell of 108 sites, in which the faults lie 21 Å apart and the guest 10.1 Å from its images. The learned potential PET-MAD, which knows no charge, relaxed 15 starts, with the guest or its neighbours pushed off each site. r²SCAN relaxed every atom, from each ideal site, keeping each start's symmetry, with each atomic plane's centre held sideways. The plane waves faded out smoothly about a cutoff of 420 eV, with Gaussian smearing of 0.2 eV, and energies are taken to zero width. It was relaxed on 4×4×1 k-points, and its energy is on 6×6×2. The DFT code's search for lower electronic states ran on each final structure, on the coarser mesh, and included magnetic ones. PBEsol and RPBE repeated the main sites as single points on r²SCAN's structures, at 330 and 330 eV. The structures were scaled by 0.988 for PBEsol and 1.026 for RPBE, which brings the pure host to that functional's own volume. There is no spin–orbit coupling, and no vibration or temperature. Neighbours are listed out to 3.54 Å, or to 1.22 times the nearest one's distance if that is more.", "known_errors": "These segregation energies haven't been checked against measurements. Wider or longer cells, or denser k-meshes, moved the energies of ten substitutional solutes in nonmagnetic elemental metals by 0.005 eV (5%) on average, and at most by 0.02. Larger cells weren't tried in compounds. A search with three times the starts and no symmetry changed one of 13 cases drawn at random, none of them an interstitial, by over 0.01 eV. That was Ni in TiN, by 0.06, which can leave its site in several directions. A metal's expansion is an estimate, corrected by the finer mesh's stress and a guessed stiffness, and can differ by 0.05 Å from its relaxed structure's.", "doubts": ["Some of these results are doubtful; see the notes after them."], "segregation_energy_on_the_site_nearest_the_fault's_middle_eV": {"r2SCAN": 0.038, "PBEsol": 0.071, "RPBE": 0.05}, "agreement": "The methods agree on the sign. They span 0.033, or 62% of their mean size.", "lowest_site_near_the_fault": {"height_ang": -5.96, "segregation_energy_eV": {"r2SCAN": 0.003, "PBEsol": 0.009, "RPBE": 0.001}}, "sites": [{"height_ang": -1.22, "segregation_energy_eV": {"r2SCAN": 0.038, "PBEsol": 0.071, "RPBE": 0.05}, "r2SCAN": {"without_the_guest": {"neighbours_ang": "2 Ag at 2.839, 9 Ag at 2.904, 1 Ag at 3.479, 1 Ag at 3.527", "bader_charge_e": 0.0}, "neighbours_ang": "2 Ag at 2.849, 4 Ag at 2.907, 2 Ag at 2.923, 2 Ag at 2.931, 1 Ag at 2.939, 1 Ag at 3.424, 1 Ag at 3.446", "move_off_the_site_ang": 0.04, "bader_charge_e": 1.07, "moment_muB": 1.6, "segregation_on_the_coarser_mesh_eV": 0.025}}, {"height_ang": -3.59, "segregation_energy_eV": {"r2SCAN": 0.01, "PBEsol": 0.02, "RPBE": 0.007}, "r2SCAN": {"without_the_guest": {"neighbours_ang": "12 Ag at 2.903", "bader_charge_e": 0.0}, "neighbours_ang": "11 Ag at 2.908, 1 Ag at 2.912", "move_off_the_site_ang": 0.0, "bader_charge_e": 1.08, "moment_muB": 1.47, "segregation_on_the_coarser_mesh_eV": 0.011}}, {"height_ang": -5.96, "segregation_energy_eV": {"r2SCAN": 0.003, "PBEsol": 0.009, "RPBE": 0.001}, "r2SCAN": {"without_the_guest": {"neighbours_ang": "12 Ag at 2.903", "bader_charge_e": 0.0}, "neighbours_ang": "12 Ag at 2.908", "move_off_the_site_ang": 0.0, "bader_charge_e": 1.08, "moment_muB": 1.46, "segregation_on_the_coarser_mesh_eV": 0.01}}, {"height_ang": -8.33, "segregation_energy_eV": {"r2SCAN": 0.002}, "r2SCAN": {"without_the_guest": {"neighbours_ang": "12 Ag at 2.903", "bader_charge_e": 0.0}, "neighbours_ang": "12 Ag at 2.908", "move_off_the_site_ang": 0.0, "bader_charge_e": 1.08, "moment_muB": 1.45, "segregation_on_the_coarser_mesh_eV": 0.003}}, {"height_ang": -10.7, "role": "the reference", "stands_at_eV": 0.0, "r2SCAN": {"without_the_guest": {"neighbours_ang": "12 Ag at 2.903", "bader_charge_e": 0.0}, "neighbours_ang": "12 Ag at 2.908", "move_off_the_site_ang": 0.0, "bader_charge_e": 1.08, "moment_muB": 1.45}}], "change_in_the_fault's_energy_for_each_percent_of_those_sites_mJ_per_m2": {"about": "It's an estimate for dilute guests spread at random, with no segregation. One part sums the energies on the 6 atomic planes of Ag nearest the fault, and is uncertain by about 0.7, from the reference alone. The other is from the fault's own stress, as each per cent changes the lattice by +0.034%, taken as alike along all axes.", "r2SCAN": 2.4, "its_parts": {"from_the_sites": 2.2, "from_the_lattice": 0.2}}, "relaxation_volume_at_the_reference_from_the_cell's_pressure_r2SCAN_ang3": 1.8, "clean_fault_r2SCAN": {"energy_mJ_per_m2": 103, "expansion_along_the_normal_ang": 0.07, "volume_for_each_site_ang3": 17.36}, "perfect_crystal_r2SCAN": {"space_group": "Fm-3m (225)", "unstrained_cell_to_which_the_indices_refer": {"a_ang": 4.105, "b_ang": 4.105, "c_ang": 4.105, "alpha": 90.0, "beta": 90.0, "gamma": 90.0}, "bulk_modulus_at_fixed_shape_and_sites_GPa": 103}, "structures_r2SCAN": {"about": "The atoms are those nearest the guest, in Å from it, with z along the fault's normal.", "cell_ang": [[8.708, -5.028, 0.0], [0.0, 10.055, 0.0], [0.755, 0.436, 21.407]], "at_a_height_of_-1.22_ang": ["Nb 0.000 0.000 0.000", "Ag 0.754 -1.269 2.436", "Ag -0.722 1.288 2.436", "Ag 1.445 -2.520 -0.026", "Ag -1.460 2.512 -0.026", "Ag 1.443 2.525 -0.049", "Ag 2.908 -0.013 -0.049", "Ag -1.468 -2.527 -0.047", "Ag -2.923 -0.008 -0.047", "Ag 1.443 -0.845 -2.408", "Ag -0.010 1.672 -2.408", "Ag -1.459 -0.842 -2.408", "Ag -2.132 -1.231 2.380", "Ag 2.165 1.250 2.371", "Ag 2.890 1.668 -2.414", "Ag -0.007 -3.353 -2.408", "Ag -2.907 1.670 -2.408", "Ag -0.697 -3.757 2.402", "Ag -3.602 1.275 2.402", "Ag 3.647 -1.249 2.404", "Ag 0.741 3.783 2.404", "Ag -0.707 -0.408 4.783", "Ag 2.209 -3.775 2.407", "Ag -2.165 3.800 2.407", "Ag 4.337 2.504 -0.042", "Ag -0.011 5.026 -0.039", "Ag 4.347 -2.522 -0.039", "Ag 2.899 -3.357 -2.411", "Ag -1.458 4.189 -2.411", "Ag 1.441 0.832 -4.782"], "at_the_reference": ["Nb 0.000 0.000 0.000", "Ag 1.454 2.517 0.000", "Ag 2.907 0.000 0.000", "Ag -1.454 -2.517 0.000", "Ag 1.453 -2.517 0.000", "Ag -2.907 0.000 0.000", "Ag -1.453 2.517 0.000", "Ag 0.000 -1.680 2.375", "Ag 1.455 -0.840 -2.375", "Ag -1.455 0.840 2.375", "Ag 0.000 1.680 -2.375", "Ag 1.455 0.840 2.376", "Ag -1.455 -0.840 -2.376", "Ag 0.000 -3.350 -2.371", "Ag 2.901 -1.675 2.371", "Ag -2.901 1.675 -2.371", "Ag 0.000 3.350 2.371", "Ag 2.901 1.675 -2.373", "Ag -2.901 -1.675 2.373", "Ag 4.354 2.514 0.000", "Ag 0.000 5.028 0.000", "Ag -4.354 2.514 0.000", "Ag 1.451 -0.839 4.744", "Ag 0.001 -1.676 -4.744", "Ag -0.001 1.676 4.744", "Ag -1.451 0.839 -4.744", "Ag 1.451 0.838 -4.745", "Ag 2.907 3.354 2.372", "Ag -4.359 -0.840 -2.372", "Ag 4.359 0.840 2.372"]}, "notes_on_the_results": {"doubts": ["In PBEsol the largest moments at the main sites are 0, 0, 0 and 0 μB, unlike r²SCAN's, so its energies are of another magnetic state."]}, "run_times": ["r²SCAN relaxation of the perfect crystal, in the DFT code (1 atoms): 11 s on 8 vCPUs (AMD EPYC).", "r²SCAN single points of the perfect crystal, in the DFT code (9 atoms): 43 s on 8 vCPUs (AMD EPYC).", "r²SCAN relaxations and single points along a slip, in the DFT code, 2 runs (9 atoms): 97 to 761 s each on 16 vCPUs (AMD EPYC).", "a search of a guest's sites and forms on the learned potential PET-MAD (108 atoms): 51 s on 16 vCPUs (AMD EPYC).", "r²SCAN runs of the wide cell without a guest, in the DFT code, 2 runs (108 atoms): 127 to 490 s each on 16 vCPUs (AMD EPYC, Intel Xeon).", "r²SCAN relaxation and single point of a guest at one site, in the DFT code, 5 runs (108 atoms): 2,429 to 4,544 s each on 16 vCPUs (AMD EPYC, AMD EPYC 9755, Intel Xeon).", "PBEsol search for the perfect crystal's volume, in the DFT code (1 atoms): 5 s on 8 vCPUs (AMD EPYC).", "PBEsol single points on r²SCAN's structures, in the DFT code, 4 runs (108 atoms): 432 to 719 s each on 16 vCPUs (AMD EPYC, AMD EPYC 9755, Intel Xeon).", "RPBE search for the perfect crystal's volume, in the DFT code (1 atoms): 6 s on 8 vCPUs (AMD EPYC).", "RPBE single points on r²SCAN's structures, in the DFT code, 4 runs (108 atoms): 364 to 1,924 s each on 16 vCPUs (AMD EPYC, AMD EPYC 9755, Intel Xeon)."]}